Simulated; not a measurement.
{"series": "Local modes of Sr_La–H_i(0) across hosts", "what_changes": "the host", "about": "These values are gathered from the members' own records, and the series may have further members that aren't given here. A pair of members is compared in the methods that have both. The methods disagree on it if two put it in opposite orders, each by more than any stated margin, and it's otherwise too close to tell if one is within that margin. Signs are counted likewise. A percentage is null where the mean size is within the margin. Agreement between methods doesn't show that they're right.", "quantities": [{"quantity": "the harmonic wavenumber of the highest local vibrational mode of the defect's light atoms and their neighbours, in cm⁻¹", "methods_and_checks": ["Plane-wave PAW DFT in VASP, by finite displacements, in cells of 64 to 224 sites. Each method relaxes the defect itself, on one fixed lattice. A mode counts as local only outside the host's phonon bands, so a defect with none may still vibrate faster than one whose mode lies in a gap between them. Another method's value is for the mode that is highest in r²SCAN, though it may not be that method's own highest. It's r²SCAN's value times their ratio, which may be from a smaller cell or fewer k-points. A small v is a vacancy. For modes of H, r²SCAN passed a check against 43 measured lines, mostly stretches, in Si, Ge, III–V and II–VI compounds and oxides. Taking the anharmonic fundamental where one is given, it was 3.3% off on average and 12% at worst, and its changes between defects in one host were 15% off, with the right sign in all 61 that were over 3%. Ten of those stretches have only a harmonic value, which was 5% too high on average. With the same anharmonic shifts, HSE06 was about 4% off (mostly too high), PBEsol 6% (mostly too low) and RPBE 3%."], "members": [{"member": "hexagonal La₂O₃", "note": "In r²SCAN it lies 537% above the host's phonon bands. The light atom with the largest share is H (94%), which is nearest to O at 0.97 Å and Sr at 2.35 Å.", "r²SCAN": 3517.0, "HSE06": 3608.0, "PBEsol": 3260.0, "RPBE": 3403.0}, {"member": "rhombohedral LaAlO₃", "note": "In r²SCAN it lies 327% above the host's phonon bands. The light atom with the largest share is H (94%), which is nearest to O at 0.98 Å and Sr at 2.27 Å.", "r²SCAN": 3270.0, "HSE06": 3382.0, "PBEsol": 2968.0, "RPBE": 3175.0}], "agreement": {"margin": 10.0, "all methods": {"on_each_member's_sign": {"agree": 2, "disagree": 0}, "on_each_pair's_order": {"agree": 1, "disagree": 0}}, "HSE06 against r²SCAN": {"on_each_member's_sign": {"agree": 2, "disagree": 0}, "on_each_pair's_order": {"agree": 1, "disagree": 0}, "mean_difference": 102.0, "mean_absolute_difference_as_percent_of_the_mean_size": 3.0, "mean_absolute_difference_in_changes_between_members_as_percent_of_their_mean_size": 8.5}, "PBEsol against r²SCAN": {"on_each_member's_sign": {"agree": 2, "disagree": 0}, "on_each_pair's_order": {"agree": 1, "disagree": 0}, "mean_difference": -280.0, "mean_absolute_difference_as_percent_of_the_mean_size": 8.2, "mean_absolute_difference_in_changes_between_members_as_percent_of_their_mean_size": 18.2}, "RPBE against r²SCAN": {"on_each_member's_sign": {"agree": 2, "disagree": 0}, "on_each_pair's_order": {"agree": 1, "disagree": 0}, "mean_difference": -104.0, "mean_absolute_difference_as_percent_of_the_mean_size": 3.1, "mean_absolute_difference_in_changes_between_members_as_percent_of_their_mean_size": 7.7}}}]}